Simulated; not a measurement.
{"property": "nucleation of a metal on a surface: a small cluster, flat against heaped", "metal": "Mo", "atoms": 2, "substrate": "bare GaN(10-10)", "series": ["Mo clusters on bare GaN(10-10), by the number of atoms", "Clusters of 2 atoms on bare GaN(10-10), by the metal", "Clusters of 2 Mo atoms, by the substrate"], "slab": "The slab was cut from the bulk crystal, with 4 bilayers and a bare, relaxed back. The lowest 2 are held. Its cell has 96 atoms.", "method": "Plane-wave PAW DFT, with a dipole correction, a 2×2 k-mesh and 0.03 eV of Gaussian smearing, from which the energies are extrapolated to none. r²SCAN+rVV10 (cutoff 510 eV) chose the structures. PBEsol (510 eV) and rev-vdW-DF2 (510 eV) relaxed those again wherever they give a value, with no wider search. All are on r²SCAN+rVV10's lattice. HSE06+D3(BJ) (510 eV) gives single points on r²SCAN+rVV10's structures. In the DFT code each final energy had a search for lower electronic states with collinear spins, which doesn't try every magnetic order. There is no spin–orbit, zero-point or thermal term, and no vibrations were calculated. The free atom is in each method's lowest state, which needn't be the real atom's.", "search": "The learned potentials PET-MAD-S v1.6.0 and PET-OMat-S v1.0.0 (with D3) and a third one relaxed 350 random, grown and altered starts, and any that split or came within 4.3 Å of its periodic image was dropped. r²SCAN+rVV10 at 450 eV on a 1×1 k-mesh shifted off Γ began to relax 10 of their low structures, and went on with 4, of which 2 had the full settings. A potential also chose some of the relaxations' steps, but every structure here ends on DFT's own forces (at most 0.06 eV/Å, or 0.08 in the other relaxed methods).", "definitions": "A cluster is heaped if an atom sits on top of others, or stands over 1.2 Å above one and clearly further from the slab, so an upright one counts. Any other is called flat, and can be tilted, puckered or even three-dimensional. Either may be a saddle. One under which a bond of the slab has parted counts apart, as reacted. Reactions, alloying and defects weren't searched for. But for their difference, the energies are of the lower of flat and heaped, and a positive binding is a gain.", "known_errors": "This method missed our own marks against measurements. In r²SCAN+rVV10, dimers' binding on metals had a median error of 47% (0.09 eV; always guessing the measured median gives 34%), too strong in 6 of 14, with the right sign in 10 of 11 changes over 0.1 eV. Lone atoms' binding, nearly all on metals, had a median error of 26% (0.53 eV; always guessing the measured median gives 15%), too strong in 21 of 26, with the right sign in 48 of 62 changes over 0.1 eV. Whether the flat cluster of six is the lower gave the observed wetting in 50 of 59 pairs, and wrongly said 'wets' in 9 and 'does not wet' in 0, while guessing that metals alone are wetted gets 50. No nitride, silica or passivated face was among these. A search of twice the effort from another seed, on 25 random pairs of this sort, ended over 0.1 eV lower for 8 of 129 structures and as much higher for 1 (by at most 1.2 eV, or 11% of that one's binding against free atoms). It found 6 forms that the first hadn't, and missed 3. With a denser mesh (and a metal one layer thicker) or a wider sheet, the binding per atom of 12 clusters of four against free atoms moved by at most 0.09 eV (2%). Heaped less flat moved by at most 0.11 eV (10% of its mean size), but for one case whose new search missed the lowest heap, by 2.0 eV.", "doubts": ["Some of these results are doubtful; see the notes after them."], "energies_eV": {"binding per atom, against lone adatoms": {"r²SCAN+rVV10": 0.96, "PBEsol": 1.21, "rev-vdW-DF2": 1.12, "HSE06+D3(BJ)": 0.94}, "binding of the last atom, against a lone adatom": {"r²SCAN+rVV10": 1.92, "PBEsol": 2.42, "rev-vdW-DF2": 2.23, "HSE06+D3(BJ)": 1.88}, "energy per atom over the bulk metal": {"r²SCAN+rVV10": 2.42, "PBEsol": 2.57, "rev-vdW-DF2": 2.3}, "binding per atom, against free atoms": {"r²SCAN+rVV10": 3.57, "PBEsol": 4.55, "rev-vdW-DF2": 4.46, "HSE06+D3(BJ)": 3.52}}, "agreement_on_the_sign": {"binding per atom, against lone adatoms": "all 4 methods agree"}, "forms_not_found": {"heaped": "Of the heaped structures that r²SCAN+rVV10 followed, 1 became flat."}, "structures_in_r²SCAN+rVV10": {"surface_cell_ang": [[10.85, 0.0], [-4.94, 9.09]], "flat": {"shape": "a line", "raised_atoms": 0, "distances_between_neighbours_ang": [2.16], "each_atom's_nearest_in_the_slab_ang": ["N 1.96", "N 1.96"], "heights_over_the_clean_slab's_highest_atom_but_H_ang": [1.88, 1.88], "largest_move_of_a_slab_atom_but_H_ang": 0.5, "bader_charge_e": 0.96, "atoms'_Hirshfeld_moments_muB": [-1.1, 1.1], "moment_of_the_cell_muB": 0.0, "highest_filled_and_lowest_empty_level_on_the_mesh_from_the_vacuum_eV": [-4.02, -3.09], "binding_within_the_cluster_lifted_off_and_frozen_eV": 2.41, "binding_of_that_frozen_cluster_to_the_slab_eV": 4.73, "distance_to_its_periodic_image_ang": 9.0, "atoms_from_its_middle_ang": ["Mo -0.95 -0.52 0.00", "Mo 0.95 0.52 0.00"], "nearest_slab_atoms_ang": ["N -1.58 -0.30 -1.84", "N 1.11 1.16 -1.84", "Ga 2.19 -0.79 -1.74", "Ga -0.54 -2.27 -1.74", "Ga -0.49 0.90 -2.83"]}}, "states_in_HSE06+D3(BJ)": {"flat": {"moment_of_the_cell_muB": 0.0, "highest_filled_and_lowest_empty_level_on_the_mesh_from_the_vacuum_eV": [-4.28, -2.54]}, "clean slab": {"band_edges_from_the_vacuum_on_a_2x2_mesh_through_Gamma_eV": [-6.27, -3.46]}}, "lone_adatom": {"binding_against_the_free_atom_eV": {"r²SCAN+rVV10": 2.61, "PBEsol": 3.34, "rev-vdW-DF2": 3.34, "HSE06+D3(BJ)": 2.58}, "in_r²SCAN+rVV10": {"each_atom's_nearest_in_the_slab_ang": ["N 2.05, N 2.05"], "heights_over_the_clean_slab's_highest_atom_but_H_ang": [1.39], "largest_move_of_a_slab_atom_but_H_ang": 0.42, "bader_charge_e": 0.85, "atoms'_Hirshfeld_moments_muB": [2.4], "moment_of_the_cell_muB": 2.0, "highest_filled_and_lowest_empty_level_on_the_mesh_from_the_vacuum_eV": [-4.37, -3.6]}}, "free_atom's_unpaired_electrons": {"r²SCAN+rVV10": 6.0, "PBEsol": 6.0, "rev-vdW-DF2": 6.0, "HSE06+D3(BJ)": 6.0}, "bulk_metal_cohesive_energy_eV": {"r²SCAN+rVV10": 5.99, "PBEsol": 7.12, "rev-vdW-DF2": 6.76}, "clean_slab_in_r²SCAN+rVV10": {"band_edges_from_the_vacuum_on_a_2x2_mesh_through_Gamma_eV": [-5.87, -3.91]}, "notes_on_the_results": {"doubts": ["The lone adatom is only metastable. A separate search found one that stretches or opens a bond of the surface, and is more strongly bound by 0.89 eV in r²SCAN+rVV10 (25% of its binding)."]}, "run_times": ["relaxations with a learned potential, and not DFT, 5 runs (97 to 98 atoms): 1 to 11 s each on one shared H100.", "search for a cluster's structures on the learned potential PET-MAD-S v1.6.0, 2 runs (97 to 98 atoms): 171 to 556 s each on 8 vCPUs (AMD EPYC, Intel Xeon).", "search for a cluster's structures on the learned potential PET-OMat-S v1.0.0, 2 runs (97 to 98 atoms): 109 to 470 s each on 8 vCPUs (AMD EPYC, Intel Xeon).", "r²SCAN+rVV10 points of a first look at a cluster, in the DFT code, 10 runs (97 to 98 atoms): 137 to 304 s each on 8 vCPUs (AMD EPYC).", "r²SCAN+rVV10 points of a first look at a cluster (first steps chosen on PET-MAD-S v1.6.0, corrected to them), in the DFT code, 2 runs (97 to 98 atoms): 161 to 236 s each on 8 vCPUs (AMD EPYC).", "r²SCAN+rVV10 points of a first look at a cluster (first steps chosen on PET-OMat-S v1.0.0, corrected to them), in the DFT code, 6 runs (97 to 98 atoms): 178 to 315 s each on 8 vCPUs (AMD EPYC).", "r²SCAN+rVV10 points that relax a cluster (first steps chosen on PET-MAD-S v1.6.0, corrected to them), in the DFT code, 2 runs (97 to 98 atoms): 135 to 273 s each on 8 vCPUs (AMD EPYC).", "r²SCAN+rVV10 points that relax a cluster (first steps chosen on PET-OMat-S v1.0.0, corrected to them), in the DFT code, 6 runs (97 to 98 atoms): 68 to 1,281 s each on 8 vCPUs (AMD EPYC).", "r²SCAN+rVV10 points that relax a cluster, with the search for lower states (first steps chosen on PET-MAD-S v1.6.0, corrected to them), in the DFT code, 2 runs (97 to 98 atoms): 363 to 369 s each on 16 vCPUs (AMD EPYC).", "r²SCAN+rVV10 points that relax a cluster, with the search for lower states (first steps chosen on PET-OMat-S v1.0.0, corrected to them), in the DFT code (98 atoms): 756 s on 16 vCPUs (AMD EPYC).", "PBEsol points that relax a cluster, with the search for lower states (first steps chosen on PET-MAD-S v1.6.0, corrected to them), in the DFT code, 2 runs (97 to 98 atoms): 346 to 479 s each on 16 vCPUs (AMD EPYC).", "rev-vdW-DF2 points that relax a cluster, with the search for lower states (first steps chosen on PET-MAD-S v1.6.0, corrected to them), in the DFT code, 2 runs (97 to 98 atoms): 414 to 458 s each on 16 vCPUs (AMD EPYC).", "HSE06+D3(BJ) single point of a cluster on its slab, with the search for lower states, in the DFT code, 2 runs (97 to 98 atoms): 45 to 53 s each on one H200.", "r²SCAN+rVV10 single points of a cluster lifted off its slab, with the search for lower states, in the DFT code (2 atoms): 104 s on 8 vCPUs (AMD EPYC).", "r²SCAN+rVV10 relaxation of a clean slab (96 atoms): 117 s on 16 vCPUs (AMD EPYC).", "test of whether clusters break a slab's bonds, on the learned potential PET-MAD-S v1.6.0 (100 atoms): 151 s on 4 vCPUs (AMD EPYC).", "test of whether clusters break a slab's bonds, on the learned potential PET-OMat-S v1.0.0 (100 atoms): 129 s on 4 vCPUs (AMD EPYC).", "drawing of a cluster's random starts, 14 runs (97 to 102 atoms): 1 to 3 s each on 4 vCPUs (AMD EPYC).", "PBEsol relaxation of a clean slab, 2 runs (96 atoms): 19 to 77 s each on 16 vCPUs (AMD EPYC).", "rev-vdW-DF2 relaxation of a clean slab, 2 runs (96 atoms): 31 to 127 s each on 16 vCPUs (AMD EPYC).", "r²SCAN+rVV10 single point of a clean slab, with the search for lower states, in the DFT code (96 atoms): 79 s on 16 vCPUs (AMD EPYC).", "r²SCAN+rVV10 states of a free atom in the DFT code (1 atoms): 32 s on 8 vCPUs (AMD EPYC).", "r²SCAN+rVV10 relaxation of a bulk metal in the DFT code (1 atoms): 11 s on 8 vCPUs (AMD EPYC).", "r²SCAN+rVV10 single point of a clean slab, for its band edges, in the DFT code (96 atoms): 9 s on one H200.", "PBEsol single point of a clean slab, with the search for lower states, in the DFT code (96 atoms): 59 s on 16 vCPUs (AMD EPYC).", "PBEsol states of a free atom in the DFT code (1 atoms): 13 s on 8 vCPUs (AMD EPYC).", "PBEsol relaxation of a bulk metal in the DFT code (1 atoms): 8 s on 8 vCPUs (AMD EPYC).", "rev-vdW-DF2 single point of a clean slab, with the search for lower states, in the DFT code (96 atoms): 70 s on 16 vCPUs (AMD EPYC).", "rev-vdW-DF2 states of a free atom in the DFT code (1 atoms): 24 s on 8 vCPUs (AMD EPYC).", "rev-vdW-DF2 relaxation of a bulk metal in the DFT code (1 atoms): 8 s on 8 vCPUs (AMD EPYC).", "HSE06+D3(BJ) single point of a clean slab, with the search for lower states, in the DFT code (96 atoms): 40 s on one H100.", "HSE06+D3(BJ) states of a free atom in the DFT code (1 atoms): 25 s on 8 vCPUs (AMD EPYC).", "HSE06+D3(BJ) single point of a clean slab, for its band edges, in the DFT code (96 atoms): 11 s on one H100."]}